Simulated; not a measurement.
{"series": "Core-level shifts of the host's atoms around a guest on a site of S next to W on a site of Mo in bulk 2H-MoS₂", "what_changes": "the guest and the charge, and with them at times the shape or the kind of site", "about": "These values are gathered from the members' own records, and the series may have further members that aren't given here. A pair of members is compared in the methods that have both. The methods disagree on it if two put it in opposite orders, each by more than any stated margin, and it's otherwise too close to tell if one is within that margin. Signs are counted likewise. A percentage is null where the mean size is within the margin. Agreement between methods doesn't show that they're right.", "quantities": [{"quantity": "the Mo 3d shift of the defect's own Mo, or else of the one whose bonds it changes most, or if our count of bonds finds none, of the one within 5.5 Å that has the largest initial-state shift, against its own site in the perfect crystal (or, if it's on none, the mean of the sites), in eV", "methods_and_checks": ["Each is a ΔSCF shift in VASP, with a whole core hole, on r²SCAN's structure in a cell of 120 sites, and is positive for a higher binding energy. A small v is a vacancy. This method missed its lab check: r²SCAN's shifts of hosts' atoms were a mean 56% off those measured for the same bonds at surfaces, at interfaces and in films, mostly too large at charged defects and too small at neutral ones, and its shifts of guests were 89% off. That of Si–H in silicon had the wrong sign, and no metal's line was checked. In our test on one pair of gas molecules, the frozen core of this PAW file for Mo made the Mo 3d shift 7% larger than all-electron ΔSCF's in PySCF."], "members": [{"member": "C_S–W_Mo(0)", "note": "The Mo is on or near a site of its own, 2.0 Å from the nearest part of the defect, and has 1 C at 2.02 Å and 5 S at 2.41 to 2.44 Å.", "r²SCAN": -0.17, "HSE06": -0.16, "PBEsol": -0.17}, {"member": "N_S–W_Mo(-1)", "note": "The Mo is on or near a site of its own, 2.0 Å from the nearest part of the defect, and has 1 N at 2.03 Å and 5 S at 2.41 to 2.42 Å.", "r²SCAN": -0.39, "HSE06": -0.39, "PBEsol": -0.38}, {"member": "O_S–W_Mo(0)", "note": "The Mo is on or near a site of its own, 2.1 Å from the nearest part of the defect, and has 1 O at 2.08 Å and 5 S at 2.39 to 2.41 Å.", "r²SCAN": 0.22, "HSE06": 0.23, "PBEsol": 0.21}], "agreement": {"margin": 0.1, "all methods": {"on_each_member's_sign": {"agree": 3, "disagree": 0}, "on_each_pair's_order": {"agree": 3, "disagree": 0}}, "HSE06 against r²SCAN": {"on_each_member's_sign": {"agree": 3, "disagree": 0}, "on_each_pair's_order": {"agree": 3, "disagree": 0}, "mean_difference": 0.00667, "mean_absolute_difference_as_percent_of_the_mean_size": 2.6, "mean_absolute_difference_in_changes_between_members_as_percent_of_their_mean_size": 1.6}, "PBEsol against r²SCAN": {"on_each_member's_sign": {"agree": 3, "disagree": 0}, "on_each_pair's_order": {"agree": 3, "disagree": 0}, "mean_difference": 0.0, "mean_absolute_difference_as_percent_of_the_mean_size": 2.6, "mean_absolute_difference_in_changes_between_members_as_percent_of_their_mean_size": 3.3}}}]}